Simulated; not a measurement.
{"series": "Thermal ALD from Co(EtCp)2 and SiH3CH3", "what_changes": "the film or its face", "about": "These values are gathered from the members' own records, and the series may have further members that aren't given here. A pair of members is compared in the methods that have both. The methods disagree on it if two put it in opposite orders, each by more than any stated margin, and it's otherwise too close to tell if one is within that margin. Signs are counted likewise. A percentage is null where the mean size is within the margin. Agreement between methods doesn't show that they're right.", "quantities": [{"quantity": "the lowest temperature at which the precursor by itself goes on depositing its metal, or a carbide, nitride, oxide or phosphide of it, in K", "methods_and_checks": ["Our own mean-field simulations of thermal ALD on one face of the film, every 25 °C from 50 to 650 °C, with rate constants from plane-wave DFT: rev-vdW-DF2's structures and vibrations, and each functional's single points. Doses are 10 Pa of the precursor for 2 s and 100 Pa of each co-reactant for 10 s. optB88-vdW is close kin to rev-vdW-DF2, and RPBE has no dispersion, which can give a molecule a false barrier to landing. The model has only the film's own surface and buries free carbon only where a quantity says so, so it can miss the decomposition that ends a real window. It assumes that by-products never return, so that an uphill cycle can run, that a dose of Si or B limits itself, and that just one layer of a compound film can react in a cycle, and mixes freely. It also assumes that H and a co-reactant's own species don't crowd the precursor's, though in DFT's layers they do. Many windows rest on that, so a note gives rev-vdW-DF2's value with shared crowding where it differs. Each cycle has its own list of steps, whose choice can change a carbon-bearing precursor's growth hundreds of times, and decide whether there is any. A full layer can jam, since a step's products need their whole size in it, which can give a false lack of growth. Growth can be very sensitive to those sizes: making one residue 7% smaller cut one cycle's a hundredfold, and giving fragments that differ only in H their own sizes, in place of one, moved some onsets by over 200 K, in several functionals alike. Growth counts as the film's where it's near its composition, the precursor doesn't go on depositing with its residues, and no one foreign solid stays favoured, with over one atom a nm² of its foreign elements on the face, through all the doses (in unlimited growth, the precursor's) of the last cycle, or of most of the last ones where they swing. One usually is after some dose, so a real film may be impure. Growth doesn't count as self-limited where a longer dose of the precursor, or of a co-reactant with Al or Zn, was found to raise the deposit steeply, to several layers. All four functionals put every checked deposition from a halide, a carbonyl or RuO4 too far uphill, by about half of its enthalpy's mean size, so a lack of growth, or etching, may be false even where they agree. This model missed our pass mark against published processes (70% of each outcome right, and temperatures within 50 K, better than guessing their median and 75% in order). So did an earlier version, whose cases guided its changes. It ran at its own doses, on flat faces, and is fitted to no case, but wasn't built blind to any. Growth counted, self-limited or not, at any temperature that the paper tried, unless one foreign solid stayed favoured. The figures are rev-vdW-DF2's. Its new cases are too few for a pass. Of 6 processes that grew the metal, it grew it in 3, but all of those are just old cases with one more dose. In 6 that grew an oxide or a nitride, it grew no metal, but nothing else either. For 7 precursors, its temperatures of decomposition were a mean 219 K from the published ones (42% of the absolute temperature; +162 K with its sign), or 120 K (23%; +40 K) if their carbon can become graphite, against 85 K for guessing their median. Many of the published ones are only upper bounds, and one is disputed. On the old cases, which are no test of the changes, it grew the metal in 19 of the 24 that did (RPBE in 4, and rev-vdW-DF2 in 2 if every adsorbate crowds every other), and wrongly in 3 of the 11 that didn't. It was off by 78 K (16%; +58 K) in 18 lowest reported temperatures of growth, against 47 K for guessing, and by 267 K (50%; +255 K) in 8 of decomposition, or 126 K (24%; +37 K) with graphite, against 86 K. Temperatures outside 50 to 650 °C count as those ends, and without graphite 9 of the 15 precursors didn't decompose below 650 °C. Most of the processes that grew the metal burn the ligands of Ru, Rh or Ir, and none confirms the model's growth from a chloride, or of a silicide or an aluminide. The model also missed our pass mark on published processes for Co, Cu, Ni, Pt, W and four nitrides, with no silicide or aluminide among them. They were listed beforehand, but the model was then changed after runs on closely related cycles, and a few weren't calculated. In rev-vdW-DF2 it grew the metal in 13 of 15 that did (7 if every adsorbate crowds every other, and 4 in RPBE), though two of those were only a Cu precursor's own decomposition. The count stayed at 13 until more of nitrogen's steps were added, which made it 14, but that came after these results had been seen, so the gain is no test. It grew the metal in just 2 of 12 more that had been set aside as poorer tests. It grew a conducting nitride in 2 of 10 that did, and only from 450 °C. Of 28 that gave an oxide, another nitride or nothing, it wrongly grew the conductor in 11 (4 with that crowding), and nothing in 14. With O₂ or O₃ as the only co-reactant, all 12 processes of Co, Cu, Ni and W really gave oxides, but it gave the metal in 7. It was off by a mean 122 K (23% of the absolute temperature; +89 K with its sign) in 11 lowest reported temperatures of growth, most of all on the nitrides, against 79 K for guessing their median. In 11 temperatures of decomposition, many only bounds and none on Cu or Ni, it was off by 264 K (51%; +264 K), or 135 K (26%; +84 K) with graphite, against 66 K. Those figures count as 650 °C the 2 that didn't grow below that, and the 7 that didn't decompose (1 with graphite)."], "members": [{"member": "CoSi₂(110)", "note": "No temperature can be given in rev-vdW-DF2, r²SCAN+rVV10 and RPBE. Any metal from the precursor by itself grows at this compound face's rates, though it would soon cover the face, so such growth may be false. The precursor's carbon has no sink in the model's main runs, so any that stays shuts the face, and limits the growth by assumption. A lack of deposition by the precursor alone, or a window's upper end, is therefore no sign that it's stable. In the other limit, if its carbon can also become graphite with no barrier, which may be too easy, the precursor alone first goes on depositing at 400 °C in rev-vdW-DF2. Only bare C atoms and chains become graphite, so any other fragments can jam the face, and delay that by over 100 K.", "optB88-vdW": 798.0}, {"member": "CoSi₂(111)", "note": "No temperature can be given in RPBE. With shared crowding, 698 K. Any metal from the precursor by itself grows at this compound face's rates, though it would soon cover the face, so such growth may be false. The precursor's carbon has no sink in the model's main runs, so any that stays shuts the face, and limits the growth by assumption. A lack of deposition by the precursor alone, or a window's upper end, is therefore no sign that it's stable. In the other limit, if its carbon can also become graphite with no barrier, which may be too easy, the precursor alone first goes on depositing at 350 °C in rev-vdW-DF2. Only bare C atoms and chains become graphite, so any other fragments can jam the face, and delay that by over 100 K.", "rev-vdW-DF2": 723.0, "r²SCAN+rVV10": 873.0, "optB88-vdW": 648.0}]}, {"quantity": "the lowest temperature at which one dose of the precursor by itself leaves a C atom a nm² in broken ligands, in K", "methods_and_checks": ["Our own mean-field simulations of thermal ALD on one face of the film, every 25 °C from 50 to 650 °C, with rate constants from plane-wave DFT: rev-vdW-DF2's structures and vibrations, and each functional's single points. Doses are 10 Pa of the precursor for 2 s and 100 Pa of each co-reactant for 10 s. optB88-vdW is close kin to rev-vdW-DF2, and RPBE has no dispersion, which can give a molecule a false barrier to landing. The model has only the film's own surface and buries free carbon only where a quantity says so, so it can miss the decomposition that ends a real window. It assumes that by-products never return, so that an uphill cycle can run, that a dose of Si or B limits itself, and that just one layer of a compound film can react in a cycle, and mixes freely. It also assumes that H and a co-reactant's own species don't crowd the precursor's, though in DFT's layers they do. Many windows rest on that, so a note gives rev-vdW-DF2's value with shared crowding where it differs. Each cycle has its own list of steps, whose choice can change a carbon-bearing precursor's growth hundreds of times, and decide whether there is any. A full layer can jam, since a step's products need their whole size in it, which can give a false lack of growth. Growth can be very sensitive to those sizes: making one residue 7% smaller cut one cycle's a hundredfold, and giving fragments that differ only in H their own sizes, in place of one, moved some onsets by over 200 K, in several functionals alike. Growth counts as the film's where it's near its composition, the precursor doesn't go on depositing with its residues, and no one foreign solid stays favoured, with over one atom a nm² of its foreign elements on the face, through all the doses (in unlimited growth, the precursor's) of the last cycle, or of most of the last ones where they swing. One usually is after some dose, so a real film may be impure. Growth doesn't count as self-limited where a longer dose of the precursor, or of a co-reactant with Al or Zn, was found to raise the deposit steeply, to several layers. All four functionals put every checked deposition from a halide, a carbonyl or RuO4 too far uphill, by about half of its enthalpy's mean size, so a lack of growth, or etching, may be false even where they agree. This model missed our pass mark against published processes (70% of each outcome right, and temperatures within 50 K, better than guessing their median and 75% in order). So did an earlier version, whose cases guided its changes. It ran at its own doses, on flat faces, and is fitted to no case, but wasn't built blind to any. Growth counted, self-limited or not, at any temperature that the paper tried, unless one foreign solid stayed favoured. The figures are rev-vdW-DF2's. Its new cases are too few for a pass. Of 6 processes that grew the metal, it grew it in 3, but all of those are just old cases with one more dose. In 6 that grew an oxide or a nitride, it grew no metal, but nothing else either. For 7 precursors, its temperatures of decomposition were a mean 219 K from the published ones (42% of the absolute temperature; +162 K with its sign), or 120 K (23%; +40 K) if their carbon can become graphite, against 85 K for guessing their median. Many of the published ones are only upper bounds, and one is disputed. On the old cases, which are no test of the changes, it grew the metal in 19 of the 24 that did (RPBE in 4, and rev-vdW-DF2 in 2 if every adsorbate crowds every other), and wrongly in 3 of the 11 that didn't. It was off by 78 K (16%; +58 K) in 18 lowest reported temperatures of growth, against 47 K for guessing, and by 267 K (50%; +255 K) in 8 of decomposition, or 126 K (24%; +37 K) with graphite, against 86 K. Temperatures outside 50 to 650 °C count as those ends, and without graphite 9 of the 15 precursors didn't decompose below 650 °C. Most of the processes that grew the metal burn the ligands of Ru, Rh or Ir, and none confirms the model's growth from a chloride, or of a silicide or an aluminide. The model also missed our pass mark on published processes for Co, Cu, Ni, Pt, W and four nitrides, with no silicide or aluminide among them. They were listed beforehand, but the model was then changed after runs on closely related cycles, and a few weren't calculated. In rev-vdW-DF2 it grew the metal in 13 of 15 that did (7 if every adsorbate crowds every other, and 4 in RPBE), though two of those were only a Cu precursor's own decomposition. The count stayed at 13 until more of nitrogen's steps were added, which made it 14, but that came after these results had been seen, so the gain is no test. It grew the metal in just 2 of 12 more that had been set aside as poorer tests. It grew a conducting nitride in 2 of 10 that did, and only from 450 °C. Of 28 that gave an oxide, another nitride or nothing, it wrongly grew the conductor in 11 (4 with that crowding), and nothing in 14. With O₂ or O₃ as the only co-reactant, all 12 processes of Co, Cu, Ni and W really gave oxides, but it gave the metal in 7. It was off by a mean 122 K (23% of the absolute temperature; +89 K with its sign) in 11 lowest reported temperatures of growth, most of all on the nitrides, against 79 K for guessing their median. In 11 temperatures of decomposition, many only bounds and none on Cu or Ni, it was off by 264 K (51%; +264 K), or 135 K (26%; +84 K) with graphite, against 66 K. Those figures count as 650 °C the 2 that didn't grow below that, and the 7 that didn't decompose (1 with graphite)."], "members": [{"member": "CoSi₂(110)", "note": "None up to 923 K in RPBE. Perhaps lower in rev-vdW-DF2, r²SCAN+rVV10 and optB88-vdW. Any metal from the precursor by itself grows at this compound face's rates, though it would soon cover the face, so such growth may be false. The precursor's carbon has no sink in the model's main runs, so any that stays shuts the face, and limits the growth by assumption. A lack of deposition by the precursor alone, or a window's upper end, is therefore no sign that it's stable. In the other limit, if its carbon can also become graphite with no barrier, which may be too easy, the precursor alone first goes on depositing at 400 °C in rev-vdW-DF2. Only bare C atoms and chains become graphite, so any other fragments can jam the face, and delay that by over 100 K.", "rev-vdW-DF2": 323.0, "r²SCAN+rVV10": 323.0, "optB88-vdW": 323.0}, {"member": "CoSi₂(111)", "note": "None up to 923 K in RPBE. Any metal from the precursor by itself grows at this compound face's rates, though it would soon cover the face, so such growth may be false. The precursor's carbon has no sink in the model's main runs, so any that stays shuts the face, and limits the growth by assumption. A lack of deposition by the precursor alone, or a window's upper end, is therefore no sign that it's stable. In the other limit, if its carbon can also become graphite with no barrier, which may be too easy, the precursor alone first goes on depositing at 350 °C in rev-vdW-DF2. Only bare C atoms and chains become graphite, so any other fragments can jam the face, and delay that by over 100 K.", "rev-vdW-DF2": 398.0, "r²SCAN+rVV10": 423.0, "optB88-vdW": 423.0}], "agreement": {"margin": 25.0, "all methods": {"on_each_member's_sign": {"agree": 2, "disagree": 0}, "on_each_pair's_order": {"agree": 1, "disagree": 0}}, "r²SCAN+rVV10 against rev-vdW-DF2": {"on_each_member's_sign": {"agree": 2, "disagree": 0}, "on_each_pair's_order": {"agree": 1, "disagree": 0}, "mean_difference": 12.5, "mean_absolute_difference_as_percent_of_the_mean_size": 3.5, "mean_absolute_difference_in_changes_between_members_as_percent_of_their_mean_size": 33.3}, "optB88-vdW against rev-vdW-DF2": {"on_each_member's_sign": {"agree": 2, "disagree": 0}, "on_each_pair's_order": {"agree": 1, "disagree": 0}, "mean_difference": 12.5, "mean_absolute_difference_as_percent_of_the_mean_size": 3.5, "mean_absolute_difference_in_changes_between_members_as_percent_of_their_mean_size": 33.3}}}, {"quantity": "the lowest temperature at which the precursor by itself goes on depositing if its carbon can also become graphite with no barrier, in K", "methods_and_checks": ["Our own mean-field simulations of thermal ALD on one face of the film, every 25 °C from 50 to 650 °C, with rate constants from plane-wave DFT: rev-vdW-DF2's structures and vibrations, and each functional's single points. Doses are 10 Pa of the precursor for 2 s and 100 Pa of each co-reactant for 10 s. optB88-vdW is close kin to rev-vdW-DF2, and RPBE has no dispersion, which can give a molecule a false barrier to landing. The model has only the film's own surface and buries free carbon only where a quantity says so, so it can miss the decomposition that ends a real window. It assumes that by-products never return, so that an uphill cycle can run, that a dose of Si or B limits itself, and that just one layer of a compound film can react in a cycle, and mixes freely. It also assumes that H and a co-reactant's own species don't crowd the precursor's, though in DFT's layers they do. Many windows rest on that, so a note gives rev-vdW-DF2's value with shared crowding where it differs. Each cycle has its own list of steps, whose choice can change a carbon-bearing precursor's growth hundreds of times, and decide whether there is any. A full layer can jam, since a step's products need their whole size in it, which can give a false lack of growth. Growth can be very sensitive to those sizes: making one residue 7% smaller cut one cycle's a hundredfold, and giving fragments that differ only in H their own sizes, in place of one, moved some onsets by over 200 K, in several functionals alike. Growth counts as the film's where it's near its composition, the precursor doesn't go on depositing with its residues, and no one foreign solid stays favoured, with over one atom a nm² of its foreign elements on the face, through all the doses (in unlimited growth, the precursor's) of the last cycle, or of most of the last ones where they swing. One usually is after some dose, so a real film may be impure. Growth doesn't count as self-limited where a longer dose of the precursor, or of a co-reactant with Al or Zn, was found to raise the deposit steeply, to several layers. All four functionals put every checked deposition from a halide, a carbonyl or RuO4 too far uphill, by about half of its enthalpy's mean size, so a lack of growth, or etching, may be false even where they agree. This model missed our pass mark against published processes (70% of each outcome right, and temperatures within 50 K, better than guessing their median and 75% in order). So did an earlier version, whose cases guided its changes. It ran at its own doses, on flat faces, and is fitted to no case, but wasn't built blind to any. Growth counted, self-limited or not, at any temperature that the paper tried, unless one foreign solid stayed favoured. The figures are rev-vdW-DF2's. Its new cases are too few for a pass. Of 6 processes that grew the metal, it grew it in 3, but all of those are just old cases with one more dose. In 6 that grew an oxide or a nitride, it grew no metal, but nothing else either. For 7 precursors, its temperatures of decomposition were a mean 219 K from the published ones (42% of the absolute temperature; +162 K with its sign), or 120 K (23%; +40 K) if their carbon can become graphite, against 85 K for guessing their median. Many of the published ones are only upper bounds, and one is disputed. On the old cases, which are no test of the changes, it grew the metal in 19 of the 24 that did (RPBE in 4, and rev-vdW-DF2 in 2 if every adsorbate crowds every other), and wrongly in 3 of the 11 that didn't. It was off by 78 K (16%; +58 K) in 18 lowest reported temperatures of growth, against 47 K for guessing, and by 267 K (50%; +255 K) in 8 of decomposition, or 126 K (24%; +37 K) with graphite, against 86 K. Temperatures outside 50 to 650 °C count as those ends, and without graphite 9 of the 15 precursors didn't decompose below 650 °C. Most of the processes that grew the metal burn the ligands of Ru, Rh or Ir, and none confirms the model's growth from a chloride, or of a silicide or an aluminide. The model also missed our pass mark on published processes for Co, Cu, Ni, Pt, W and four nitrides, with no silicide or aluminide among them. They were listed beforehand, but the model was then changed after runs on closely related cycles, and a few weren't calculated. In rev-vdW-DF2 it grew the metal in 13 of 15 that did (7 if every adsorbate crowds every other, and 4 in RPBE), though two of those were only a Cu precursor's own decomposition. The count stayed at 13 until more of nitrogen's steps were added, which made it 14, but that came after these results had been seen, so the gain is no test. It grew the metal in just 2 of 12 more that had been set aside as poorer tests. It grew a conducting nitride in 2 of 10 that did, and only from 450 °C. Of 28 that gave an oxide, another nitride or nothing, it wrongly grew the conductor in 11 (4 with that crowding), and nothing in 14. With O₂ or O₃ as the only co-reactant, all 12 processes of Co, Cu, Ni and W really gave oxides, but it gave the metal in 7. It was off by a mean 122 K (23% of the absolute temperature; +89 K with its sign) in 11 lowest reported temperatures of growth, most of all on the nitrides, against 79 K for guessing their median. In 11 temperatures of decomposition, many only bounds and none on Cu or Ni, it was off by 264 K (51%; +264 K), or 135 K (26%; +84 K) with graphite, against 66 K. Those figures count as 650 °C the 2 that didn't grow below that, and the 7 that didn't decompose (1 with graphite)."], "members": [{"member": "CoSi₂(110)", "note": "No temperature can be given in RPBE. With shared crowding, none. Any metal from the precursor by itself grows at this compound face's rates, though it would soon cover the face, so such growth may be false. The precursor's carbon has no sink in the model's main runs, so any that stays shuts the face, and limits the growth by assumption. A lack of deposition by the precursor alone, or a window's upper end, is therefore no sign that it's stable. In the other limit, if its carbon can also become graphite with no barrier, which may be too easy, the precursor alone first goes on depositing at 400 °C in rev-vdW-DF2. Only bare C atoms and chains become graphite, so any other fragments can jam the face, and delay that by over 100 K.", "rev-vdW-DF2": 673.0, "r²SCAN+rVV10": 648.0, "optB88-vdW": 698.0}, {"member": "CoSi₂(111)", "note": "No temperature can be given in RPBE. With shared crowding, none. Any metal from the precursor by itself grows at this compound face's rates, though it would soon cover the face, so such growth may be false. The precursor's carbon has no sink in the model's main runs, so any that stays shuts the face, and limits the growth by assumption. A lack of deposition by the precursor alone, or a window's upper end, is therefore no sign that it's stable. In the other limit, if its carbon can also become graphite with no barrier, which may be too easy, the precursor alone first goes on depositing at 350 °C in rev-vdW-DF2. Only bare C atoms and chains become graphite, so any other fragments can jam the face, and delay that by over 100 K.", "rev-vdW-DF2": 623.0, "r²SCAN+rVV10": 623.0, "optB88-vdW": 573.0}], "agreement": {"margin": 25.0, "all methods": {"on_each_member's_sign": {"agree": 2, "disagree": 0}, "on_each_pair's_order": {"agree": 0, "disagree": 0, "too_close_to_tell": 1}}, "r²SCAN+rVV10 against rev-vdW-DF2": {"on_each_member's_sign": {"agree": 2, "disagree": 0}, "on_each_pair's_order": {"agree": 0, "disagree": 0, "too_close_to_tell": 1}, "mean_difference": -12.5, "mean_absolute_difference_as_percent_of_the_mean_size": 1.9, "mean_absolute_difference_in_changes_between_members_as_percent_of_their_mean_size": 50.0}, "optB88-vdW against rev-vdW-DF2": {"on_each_member's_sign": {"agree": 2, "disagree": 0}, "on_each_pair's_order": {"agree": 1, "disagree": 0}, "mean_difference": -12.5, "mean_absolute_difference_as_percent_of_the_mean_size": 5.8, "mean_absolute_difference_in_changes_between_members_as_percent_of_their_mean_size": 150.0}}}, {"quantity": "the width of the film's window of self-limited growth up to 400 °C, in K (25 for each temperature in it)", "methods_and_checks": ["Our own mean-field simulations of thermal ALD on one face of the film, every 25 °C from 50 to 650 °C, with rate constants from plane-wave DFT: rev-vdW-DF2's structures and vibrations, and each functional's single points. Doses are 10 Pa of the precursor for 2 s and 100 Pa of each co-reactant for 10 s. optB88-vdW is close kin to rev-vdW-DF2, and RPBE has no dispersion, which can give a molecule a false barrier to landing. The model has only the film's own surface and buries free carbon only where a quantity says so, so it can miss the decomposition that ends a real window. It assumes that by-products never return, so that an uphill cycle can run, that a dose of Si or B limits itself, and that just one layer of a compound film can react in a cycle, and mixes freely. It also assumes that H and a co-reactant's own species don't crowd the precursor's, though in DFT's layers they do. Many windows rest on that, so a note gives rev-vdW-DF2's value with shared crowding where it differs. Each cycle has its own list of steps, whose choice can change a carbon-bearing precursor's growth hundreds of times, and decide whether there is any. A full layer can jam, since a step's products need their whole size in it, which can give a false lack of growth. Growth can be very sensitive to those sizes: making one residue 7% smaller cut one cycle's a hundredfold, and giving fragments that differ only in H their own sizes, in place of one, moved some onsets by over 200 K, in several functionals alike. Growth counts as the film's where it's near its composition, the precursor doesn't go on depositing with its residues, and no one foreign solid stays favoured, with over one atom a nm² of its foreign elements on the face, through all the doses (in unlimited growth, the precursor's) of the last cycle, or of most of the last ones where they swing. One usually is after some dose, so a real film may be impure. Growth doesn't count as self-limited where a longer dose of the precursor, or of a co-reactant with Al or Zn, was found to raise the deposit steeply, to several layers. All four functionals put every checked deposition from a halide, a carbonyl or RuO4 too far uphill, by about half of its enthalpy's mean size, so a lack of growth, or etching, may be false even where they agree. This model missed our pass mark against published processes (70% of each outcome right, and temperatures within 50 K, better than guessing their median and 75% in order). So did an earlier version, whose cases guided its changes. It ran at its own doses, on flat faces, and is fitted to no case, but wasn't built blind to any. Growth counted, self-limited or not, at any temperature that the paper tried, unless one foreign solid stayed favoured. The figures are rev-vdW-DF2's. Its new cases are too few for a pass. Of 6 processes that grew the metal, it grew it in 3, but all of those are just old cases with one more dose. In 6 that grew an oxide or a nitride, it grew no metal, but nothing else either. For 7 precursors, its temperatures of decomposition were a mean 219 K from the published ones (42% of the absolute temperature; +162 K with its sign), or 120 K (23%; +40 K) if their carbon can become graphite, against 85 K for guessing their median. Many of the published ones are only upper bounds, and one is disputed. On the old cases, which are no test of the changes, it grew the metal in 19 of the 24 that did (RPBE in 4, and rev-vdW-DF2 in 2 if every adsorbate crowds every other), and wrongly in 3 of the 11 that didn't. It was off by 78 K (16%; +58 K) in 18 lowest reported temperatures of growth, against 47 K for guessing, and by 267 K (50%; +255 K) in 8 of decomposition, or 126 K (24%; +37 K) with graphite, against 86 K. Temperatures outside 50 to 650 °C count as those ends, and without graphite 9 of the 15 precursors didn't decompose below 650 °C. Most of the processes that grew the metal burn the ligands of Ru, Rh or Ir, and none confirms the model's growth from a chloride, or of a silicide or an aluminide. The model also missed our pass mark on published processes for Co, Cu, Ni, Pt, W and four nitrides, with no silicide or aluminide among them. They were listed beforehand, but the model was then changed after runs on closely related cycles, and a few weren't calculated. In rev-vdW-DF2 it grew the metal in 13 of 15 that did (7 if every adsorbate crowds every other, and 4 in RPBE), though two of those were only a Cu precursor's own decomposition. The count stayed at 13 until more of nitrogen's steps were added, which made it 14, but that came after these results had been seen, so the gain is no test. It grew the metal in just 2 of 12 more that had been set aside as poorer tests. It grew a conducting nitride in 2 of 10 that did, and only from 450 °C. Of 28 that gave an oxide, another nitride or nothing, it wrongly grew the conductor in 11 (4 with that crowding), and nothing in 14. With O₂ or O₃ as the only co-reactant, all 12 processes of Co, Cu, Ni and W really gave oxides, but it gave the metal in 7. It was off by a mean 122 K (23% of the absolute temperature; +89 K with its sign) in 11 lowest reported temperatures of growth, most of all on the nitrides, against 79 K for guessing their median. In 11 temperatures of decomposition, many only bounds and none on Cu or Ni, it was off by 264 K (51%; +264 K), or 135 K (26%; +84 K) with graphite, against 66 K. Those figures count as 650 °C the 2 that didn't grow below that, and the 7 that didn't decompose (1 with graphite)."], "members": [{"member": "CoSi₂(110)", "note": "Any metal from the precursor by itself grows at this compound face's rates, though it would soon cover the face, so such growth may be false. The precursor's carbon has no sink in the model's main runs, so any that stays shuts the face, and limits the growth by assumption. A lack of deposition by the precursor alone, or a window's upper end, is therefore no sign that it's stable. In the other limit, if its carbon can also become graphite with no barrier, which may be too easy, the precursor alone first goes on depositing at 400 °C in rev-vdW-DF2. Only bare C atoms and chains become graphite, so any other fragments can jam the face, and delay that by over 100 K.", "rev-vdW-DF2": 0.0, "r²SCAN+rVV10": 0.0, "optB88-vdW": 0.0, "RPBE": 0.0}, {"member": "CoSi₂(111)", "note": "Any metal from the precursor by itself grows at this compound face's rates, though it would soon cover the face, so such growth may be false. The precursor's carbon has no sink in the model's main runs, so any that stays shuts the face, and limits the growth by assumption. A lack of deposition by the precursor alone, or a window's upper end, is therefore no sign that it's stable. In the other limit, if its carbon can also become graphite with no barrier, which may be too easy, the precursor alone first goes on depositing at 350 °C in rev-vdW-DF2. Only bare C atoms and chains become graphite, so any other fragments can jam the face, and delay that by over 100 K.", "rev-vdW-DF2": 0.0, "r²SCAN+rVV10": 0.0, "optB88-vdW": 0.0, "RPBE": 0.0}], "agreement": {"margin": 25.0, "all methods but RPBE": {"on_each_member's_sign": {"agree": 0, "disagree": 0, "too_close_to_tell": 2}, "on_each_pair's_order": {"agree": 0, "disagree": 0, "too_close_to_tell": 1}}, "all methods": {"on_each_member's_sign": {"agree": 0, "disagree": 0, "too_close_to_tell": 2}, "on_each_pair's_order": {"agree": 0, "disagree": 0, "too_close_to_tell": 1}}, "r²SCAN+rVV10 against rev-vdW-DF2": {"on_each_member's_sign": {"agree": 0, "disagree": 0, "too_close_to_tell": 2}, "on_each_pair's_order": {"agree": 0, "disagree": 0, "too_close_to_tell": 1}, "mean_difference": 0.0, "mean_absolute_difference_as_percent_of_the_mean_size": null, "mean_absolute_difference_in_changes_between_members_as_percent_of_their_mean_size": null}, "optB88-vdW against rev-vdW-DF2": {"on_each_member's_sign": {"agree": 0, "disagree": 0, "too_close_to_tell": 2}, "on_each_pair's_order": {"agree": 0, "disagree": 0, "too_close_to_tell": 1}, "mean_difference": 0.0, "mean_absolute_difference_as_percent_of_the_mean_size": null, "mean_absolute_difference_in_changes_between_members_as_percent_of_their_mean_size": null}, "RPBE against rev-vdW-DF2": {"on_each_member's_sign": {"agree": 0, "disagree": 0, "too_close_to_tell": 2}, "on_each_pair's_order": {"agree": 0, "disagree": 0, "too_close_to_tell": 1}, "mean_difference": 0.0, "mean_absolute_difference_as_percent_of_the_mean_size": null, "mean_absolute_difference_in_changes_between_members_as_percent_of_their_mean_size": null}}}]}